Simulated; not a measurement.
{"material": "P2/c GdTaO₄(001) on R3m MoS₂(0001)", "family": "junctions of semiconductors and insulators", "design": {"substrate": "MoS2 R3m", "film": "GdTaO4", "fit": 1}, "method": "One abrupt interface between two stoichiometric slabs in vacuum, at 0 K, with the film strained to the substrate. Indices are on the axes of each space group's standard setting. Each crystal was relaxed beforehand in r²SCAN+rVV10 in VASP. The learned potential PET-MAD ranked its faces and endings, and with D3 chose the arrangement, and but for magnetic metals and some other magnets set the film's thinning and inner displacements and each slab's far face, which DFT holds as they are. r²SCAN+rVV10 in our DFT code (PAW, 480 eV, dipole correction) relaxed up to 6 Å on each side of the interface, and the same atoms of each slab alone, for up to three pairs of endings. The values are those of the pair with the highest work of separation less the cost of its two cuts, which is the potential's less what the bare slabs gain in DFT. Band edges are those of the unstrained bulk crystals in HSE06, plus any spin–orbit shift from r²SCAN in VASP, lined up by the atoms' potentials in each slab's middle, and followed to the interface along any field there.", "check_against_measurements": {"summary": "The valence offsets were compared with published measurements on 103 pairs, whatever face was measured, and the conduction offsets on 40, many of them derived from measured gaps. They were 0.91 and 0.93 eV off (root mean square). Half of the valence offsets were within 0.38 eV, but 19 missed by over 1 eV, and the worst by 3.9 eV. Sorted afterwards, those with a face that is said to be made neutral by a partly filled plane, or with a warning of a field, did no better than predicting no change, and those with a gap of over 6 eV were about 1.2 eV off. The work and the dipole are unchecked. About a fifth of the library was added after this comparison: most of its magnets, ordered alloys and semimetals, every crystal of over 24 atoms, and those with Pr, Nd or a noble gas.", "properties": {"valence offset": {"bar": "missed, with a mean error in a change of 0.92 eV, against a bar of 0.35 and 1.76 for predicting no change", "least_change_taken_as_resolved": "0.95 eV"}, "conduction offset": {"bar": "missed, with a mean error in a change of 0.70 eV, against a bar of 0.35 and 1.42 for predicting no change", "least_change_taken_as_resolved": "0.95 eV"}}}, "known_limit": "Where our DFT code holds a lanthanide's 4f shell in the core, it uses pslibrary's PAW files with an added f projector. That projector was set by agreement with VASP, so a repeat in VASP isn't wholly independent. Our DFT code often warns that a k-mesh, which is shifted off Γ, lacks the crystal's symmetry. For 107 bulk crystals with that warning, the HSE06 gaps were within 0.1 eV of VASP's. Its effect on the slabs is untested.", "warnings": ["The 4f electrons of Gd are held in the core, as for a trivalent atom, by pslibrary's PAW files with an added f projector that was set by agreement with VASP.", "Nothing tests how far the two crystals would react in time, or whether this interface could be grown. Other faces, endings or oxygen contents can give very different values."], "caution": "Some of these results are doubtful; see the notes after them.", "substrate": {"formula": "MoS2", "space_group": "R3m", "lattice_lengths_A": [3.178, 3.178, 18.608], "face": "(0001)", "cells_in_the_ending": 1, "outer_planes_before_relaxing": "S, Mo at 1.6 Å", "on_the_relaxed_bare_face": "each element's outermost atom lies at a depth of 0.0 Å for S and 1.6 Å for Mo", "hse06_gap_eV": 1.41, "r2scan_rvv10_gap_without_spin_orbit_coupling_eV": 1.02, "spin_orbit_coupling_included": true, "bare_ionisation_energy_eV": 5.74, "bare_electron_affinity_eV": 4.33}, "film": {"formula": "GdTaO4", "space_group": "P2/c", "lattice_lengths_A": [5.141, 5.462, 5.326], "face": "(001)", "cells_in_the_ending": 1, "outer_planes_before_relaxing": "O, O at 0.5 Å, GdTa at 1.3 Å, O at 2.1 Å (the cut goes through a plane of O₂, and leaves it partly filled, with O)", "on_the_relaxed_bare_face": "each element's outermost atom lies at a depth of 0.0 Å for O, 1.1 Å for Ta and 1.1 Å for Gd", "note": "The lattice lengths are the unstrained crystal's, and the bare levels the strained film's.", "hse06_gap_eV": 5.6, "r2scan_rvv10_gap_without_spin_orbit_coupling_eV": 4.54, "spin_orbit_coupling_included": true, "bare_ionisation_energy_eV": 8.56, "bare_electron_affinity_eV": 2.95}, "fit": "3 cells of GdTaO₄(001) on 10 of MoS₂(0001), with [010] along [10-10], in 87.4 Å² and 246 atoms; the film is strained by +3.0% and +0.8% in the plane and −1.2% along its normal", "values": {"valence_offset_eV": -2.65, "conduction_offset_eV": 1.54, "work_of_separation_J_per_m2": 0.34, "shortest_distance_across_A": 2.89, "interface_dipole_eV": 0.17, "alignment": "straddling (type I), with the lower conduction edge in MoS₂ and the higher valence edge in MoS₂"}, "standard_errors": {}, "definitions": {"valence_offset_eV": "The film's valence edge less the substrate's.", "conduction_offset_eV": "The film's conduction edge less the substrate's.", "work_of_separation_J_per_m2": "The energy to part the interface into two relaxed slabs, with the film still strained.", "shortest_distance_across_A": "The shortest distance between an atom of the substrate and one of the film.", "interface_dipole_eV": "How far joining raises the film's levels against the substrate's, from where a common vacuum level puts them."}, "search": ["the learned potential PET-MAD, with D3's dispersion, relaxed 32 placings, and has a work of separation of 0.39 J/m² for this one", "MoS₂ ends, before relaxing and in one cell of its face, in S, Mo at 1.6 Å", "GdTaO₄ ends, before relaxing and in one cell of its face, in O, O at 0.5 Å, GdTa at 1.3 Å, O at 2.1 Å (the cut goes through a plane of O₂, and leaves it partly filled, with O)", "the potential has no spin, and was given Y in place of Gd"], "other_endings": [], "bonding": "shortest distance across 2.89 Å (O–S, the film's atom first); contacts within 1.17 times their covalent radii and 0.7 Å of both atoms' shortest: none", "structure": {"cell_A": [[0.0, 5.504, 0.0], [-15.888, 0.0, 0.0], [0.0, 0.0, 56.0]], "symbols": "S Mo S S Mo S S Mo S S Mo S S Mo S S Mo S S Mo S S Mo S S Mo S S Mo S S Mo S S Mo S S Mo S S Mo S S Mo S S Mo S S Mo S S Mo S S Mo S S Mo S S Mo S S Mo S S Mo S S Mo S S Mo S S Mo S S Mo S S Mo S S Mo S S Mo S S Mo S S Mo S S Mo S S Mo S S Mo S S Mo S S Mo S S Mo S S Mo S S Mo S O O Gd Ta O O O O Gd Ta O O O O Gd Ta O O O O Gd Ta O O O O Gd Ta O O O O Gd Ta O O O O Gd Ta O O O O Gd Ta O O O O Gd Ta O O O O Gd Ta O O O O Gd Ta O O O O Gd Ta O O O O Gd Ta O O O O Gd Ta O O O O Gd Ta O O O O Gd Ta O O O O Gd Ta O O O O Gd Ta O O O O Gd Ta O O O O Gd Ta O O O O Gd Ta O O", "substrate_atoms": 120, "positions_from_the_learned_potential_A": [[-11.12, 0.93, 7.1], [-11.12, 2.76, 8.65], [-11.12, 0.93, 10.21], [-12.71, 0.0, 13.24], [-12.71, 1.83, 14.8], [-12.71, 0.0, 16.35], [-12.71, 1.83, 19.45], [-11.12, 0.92, 21.0], [-12.71, 1.83, 22.56], [-11.11, 0.9, 25.56], [-11.12, 2.73, 27.12], [-11.1, 0.89, 28.66], [-12.71, 3.68, 7.1], [-12.71, 0.01, 8.65], [-12.71, 3.68, 10.21], [-14.3, 2.75, 13.24], [-14.3, 4.59, 14.8], [-14.3, 2.75, 16.35], [-14.3, 4.59, 19.45], [-12.71, 3.67, 21.0], [-14.3, 4.59, 22.56], [-12.7, 3.66, 25.56], [-12.71, 5.49, 27.11], [-12.7, 3.67, 28.67], [-7.95, 0.93, 7.1], [-7.95, 2.76, 8.65], [-7.95, 0.93, 10.21], [-9.53, 0.0, 13.24], [-9.53, 1.83, 14.8], [-9.53, 0.0, 16.35], [-9.53, 1.83, 19.45], [-7.94, 0.92, 21.0], [-9.53, 1.83, 22.56], [-7.94, 0.91, 25.56], [-7.93, 2.74, 27.12], [-7.94, 0.91, 28.65], [-9.53, 3.68, 7.1], [-9.54, 0.01, 8.65], [-9.53, 3.68, 10.21], [-11.12, 2.75, 13.24], [-11.12, 4.59, 14.8], [-11.12, 2.75, 16.35], [-11.12, 4.59, 19.45], [-9.53, 3.67, 21.0], [-11.12, 4.59, 22.56], [-9.53, 3.65, 25.57], [-9.52, 5.48, 27.11], [-9.54, 3.65, 28.69], [-4.77, 0.93, 7.1], [-4.77, 2.76, 8.65], [-4.77, 0.93, 10.21], [-6.36, 0.0, 13.24], [-6.36, 1.83, 14.8], [-6.36, 0.0, 16.35], [-6.36, 1.83, 19.45], [-4.77, 0.92, 21.0], [-6.36, 1.83, 22.56], [-4.76, 0.91, 25.56], [-4.76, 2.74, 27.12], [-4.76, 0.9, 28.67], [-6.36, 3.68, 7.1], [-6.36, 0.01, 8.65], [-6.36, 3.68, 10.21], [-7.94, 2.75, 13.24], [-7.94, 4.59, 14.8], [-7.94, 2.75, 16.35], [-7.94, 4.59, 19.45], [-6.36, 3.67, 21.0], [-7.94, 4.59, 22.56], [-6.35, 3.66, 25.56], [-6.35, 5.5, 27.11], [-6.34, 3.68, 28.67], [-1.59, 0.93, 7.1], [-1.59, 2.76, 8.65], [-1.59, 0.93, 10.21], [-3.18, 0.0, 13.24], [-3.18, 1.83, 14.8], [-3.18, 0.0, 16.35], [-3.18, 1.83, 19.45], [-1.59, 0.92, 21.0], [-3.18, 1.83, 22.56], [-1.58, 0.9, 25.57], [-1.58, 2.73, 27.13], [-1.59, 0.88, 28.65], [-3.18, 3.68, 7.1], [-3.18, 0.01, 8.65], [-3.18, 3.68, 10.21], [-4.77, 2.75, 13.24], [-4.77, 4.59, 14.8], [-4.77, 2.75, 16.35], [-4.77, 4.59, 19.45], [-3.18, 3.67, 21.0], [-4.77, 4.59, 22.56], [-3.17, 3.65, 25.57], [-3.18, 5.48, 27.11], [-3.18, 3.65, 28.68], [-14.3, 0.93, 7.1], [-14.3, 2.76, 8.65], [-14.3, 0.93, 10.21], [-0.0, 0.0, 13.24], [-0.0, 1.83, 14.8], [-15.89, 0.0, 16.35], [-0.0, 1.83, 19.45], [-14.3, 0.92, 21.0], [-15.89, 1.83, 22.56], [-14.29, 0.91, 25.56], [-14.29, 2.75, 27.12], [-14.29, 0.93, 28.67], [-0.0, 3.68, 7.1], [-0.0, 0.01, 8.65], [-0.0, 3.68, 10.21], [-1.59, 2.75, 13.24], [-1.59, 4.59, 14.8], [-1.59, 2.75, 16.35], [-1.59, 4.59, 19.45], [-0.0, 3.67, 21.0], [-1.59, 4.59, 22.56], [-15.88, 3.66, 25.58], [-15.88, 5.5, 27.12], [-15.87, 3.67, 28.69], [-4.73, 2.08, 48.9], [-7.99, 5.21, 48.65], [-6.44, 3.58, 47.75], [-9.13, 0.9, 47.83], [-5.2, 5.26, 47.11], [-7.78, 1.88, 46.74], [-4.99, 2.4, 46.32], [-7.66, 4.43, 46.0], [-6.22, 0.68, 45.23], [-8.9, 3.21, 45.23], [-4.77, 4.44, 44.45], [-7.52, 2.45, 43.99], [-4.61, 1.8, 43.85], [-7.31, 5.36, 43.38], [-5.9, 3.58, 42.63], [-8.55, 1.06, 42.63], [-4.48, 5.36, 41.88], [-7.19, 1.77, 41.34], [-9.58, 2.47, 41.31], [-6.99, 4.38, 40.77], [-5.58, 0.66, 40.02], [-8.22, 3.18, 40.02], [-9.46, 4.38, 39.27], [-6.87, 2.47, 38.73], [-9.26, 1.77, 38.7], [-6.67, 5.36, 38.16], [-5.26, 3.58, 37.41], [-7.91, 1.06, 37.4], [-9.14, 5.36, 36.65], [-6.54, 1.81, 36.17], [-8.94, 2.46, 36.03], [-6.38, 4.44, 35.58], [-4.93, 0.68, 34.81], [-7.55, 3.21, 34.81], [-8.78, 4.44, 34.03], [-6.18, 2.39, 33.7], [-8.7, 1.88, 33.3], [-5.95, 5.25, 32.93], [-4.68, 3.61, 32.25], [-7.34, 0.88, 32.25], [-8.47, 5.18, 31.41], [-6.49, 2.03, 31.13], [-10.02, 2.08, 48.9], [-13.29, 5.21, 48.65], [-11.74, 3.58, 47.75], [-14.43, 0.9, 47.83], [-10.49, 5.26, 47.11], [-13.08, 1.88, 46.74], [-10.29, 2.4, 46.32], [-12.96, 4.43, 46.0], [-11.52, 0.68, 45.23], [-14.19, 3.21, 45.23], [-10.07, 4.44, 44.45], [-12.81, 2.45, 43.99], [-9.91, 1.8, 43.85], [-12.6, 5.36, 43.38], [-11.19, 3.58, 42.63], [-13.84, 1.06, 42.63], [-9.78, 5.36, 41.88], [-12.48, 1.77, 41.34], [-14.87, 2.47, 41.31], [-12.28, 4.38, 40.77], [-10.87, 0.66, 40.02], [-13.52, 3.18, 40.02], [-14.76, 4.38, 39.27], [-12.16, 2.47, 38.73], [-14.56, 1.77, 38.7], [-11.97, 5.36, 38.16], [-10.55, 3.58, 37.41], [-13.2, 1.06, 37.4], [-14.44, 5.36, 36.65], [-11.84, 1.81, 36.18], [-14.23, 2.46, 36.04], [-11.67, 4.44, 35.58], [-10.24, 0.68, 34.81], [-12.85, 3.21, 34.81], [-14.06, 4.44, 34.02], [-11.48, 2.4, 33.7], [-14.01, 1.86, 33.32], [-11.25, 5.27, 32.91], [-9.99, 3.61, 32.26], [-12.68, 0.86, 32.25], [-13.79, 5.15, 31.39], [-11.92, 2.08, 31.15], [-15.32, 2.08, 48.9], [-2.7, 5.21, 48.65], [-1.15, 3.58, 47.75], [-3.84, 0.9, 47.83], [-15.79, 5.26, 47.11], [-2.49, 1.88, 46.74], [-15.58, 2.4, 46.32], [-2.37, 4.43, 46.0], [-0.93, 0.68, 45.23], [-3.6, 3.21, 45.23], [-15.37, 4.44, 44.45], [-2.22, 2.45, 43.99], [-15.2, 1.8, 43.85], [-2.01, 5.36, 43.38], [-0.6, 3.58, 42.63], [-3.25, 1.06, 42.63], [-15.07, 5.36, 41.88], [-1.89, 1.77, 41.34], [-4.28, 2.47, 41.31], [-1.69, 4.38, 40.77], [-0.28, 0.66, 40.02], [-2.93, 3.18, 40.02], [-4.16, 4.38, 39.27], [-1.57, 2.47, 38.73], [-3.97, 1.77, 38.7], [-1.37, 5.36, 38.16], [-15.85, 3.58, 37.41], [-2.61, 1.06, 37.4], [-3.84, 5.36, 36.65], [-1.25, 1.81, 36.18], [-3.65, 2.46, 36.04], [-1.09, 4.45, 35.58], [-15.52, 0.68, 34.82], [-2.26, 3.22, 34.82], [-3.48, 4.45, 34.02], [-0.89, 2.39, 33.73], [-3.39, 1.9, 33.31], [-0.66, 5.26, 32.92], [-15.31, 3.58, 32.24], [-2.02, 0.92, 32.26], [-3.16, 5.25, 31.4], [-1.15, 2.13, 31.19]], "relaxed_positions_A": [[-11.12, 0.93, 7.1], [-11.12, 2.76, 8.65], [-11.12, 0.93, 10.21], [-12.71, 0.0, 13.24], [-12.71, 1.83, 14.8], [-12.71, 0.0, 16.35], [-12.71, 1.83, 19.45], [-11.12, 0.92, 21.0], [-12.71, 1.83, 22.56], [-11.11, 0.9, 25.58], [-11.12, 2.73, 27.15], [-11.11, 0.88, 28.68], [-12.71, 3.68, 7.1], [-12.71, 0.01, 8.65], [-12.71, 3.68, 10.21], [-14.3, 2.75, 13.24], [-14.3, 4.59, 14.8], [-14.3, 2.75, 16.35], [-14.3, 4.59, 19.45], [-12.71, 3.67, 21.0], [-14.3, 4.59, 22.56], [-12.7, 3.65, 25.58], [-12.71, 5.49, 27.13], [-12.71, 3.66, 28.69], [-7.95, 0.93, 7.1], [-7.95, 2.76, 8.65], [-7.95, 0.93, 10.21], [-9.53, 0.0, 13.24], [-9.53, 1.83, 14.8], [-9.53, 0.0, 16.35], [-9.53, 1.83, 19.45], [-7.94, 0.92, 21.0], [-9.53, 1.83, 22.56], [-7.94, 0.91, 25.58], [-7.94, 2.74, 27.15], [-7.94, 0.91, 28.68], [-9.53, 3.68, 7.1], [-9.54, 0.01, 8.65], [-9.53, 3.68, 10.21], [-11.12, 2.75, 13.24], [-11.12, 4.59, 14.8], [-11.12, 2.75, 16.35], [-11.12, 4.59, 19.45], [-9.53, 3.67, 21.0], [-11.12, 4.59, 22.56], [-9.53, 3.65, 25.6], [-9.53, 5.49, 27.14], [-9.54, 3.65, 28.72], [-4.77, 0.93, 7.1], [-4.77, 2.76, 8.65], [-4.77, 0.93, 10.21], [-6.36, 0.0, 13.24], [-6.36, 1.83, 14.8], [-6.36, 0.0, 16.35], [-6.36, 1.83, 19.45], [-4.77, 0.92, 21.0], [-6.36, 1.83, 22.56], [-4.76, 0.9, 25.58], [-4.76, 2.73, 27.14], [-4.76, 0.9, 28.69], [-6.36, 3.68, 7.1], [-6.36, 0.01, 8.65], [-6.36, 3.68, 10.21], [-7.94, 2.75, 13.24], [-7.94, 4.59, 14.8], [-7.94, 2.75, 16.35], [-7.94, 4.59, 19.45], [-6.36, 3.67, 21.0], [-7.94, 4.59, 22.56], [-6.35, 3.66, 25.59], [-6.35, 5.5, 27.13], [-6.34, 3.68, 28.69], [-1.59, 0.93, 7.1], [-1.59, 2.76, 8.65], [-1.59, 0.93, 10.21], [-3.18, 0.0, 13.24], [-3.18, 1.83, 14.8], [-3.18, 0.0, 16.35], [-3.18, 1.83, 19.45], [-1.59, 0.92, 21.0], [-3.18, 1.83, 22.56], [-1.59, 0.9, 25.59], [-1.59, 2.73, 27.16], [-1.59, 0.88, 28.68], [-3.18, 3.68, 7.1], [-3.18, 0.01, 8.65], [-3.18, 3.68, 10.21], [-4.77, 2.75, 13.24], [-4.77, 4.59, 14.8], [-4.77, 2.75, 16.35], [-4.77, 4.59, 19.45], [-3.18, 3.67, 21.0], [-4.77, 4.59, 22.56], [-3.17, 3.64, 25.59], [-3.18, 5.48, 27.14], [-3.18, 3.64, 28.71], [-14.3, 0.93, 7.1], [-14.3, 2.76, 8.65], [-14.3, 0.93, 10.21], [0.0, 0.0, 13.24], [0.0, 1.83, 14.8], [-15.89, 0.0, 16.35], [0.0, 1.83, 19.45], [-14.3, 0.92, 21.0], [-15.89, 1.83, 22.56], [-14.3, 0.91, 25.58], [-14.29, 2.74, 27.14], [-14.29, 0.92, 28.68], [-0.0, 3.68, 7.1], [-0.0, 0.01, 8.65], [-0.0, 3.68, 10.21], [-1.59, 2.75, 13.24], [-1.59, 4.59, 14.8], [-1.59, 2.75, 16.35], [-1.59, 4.59, 19.45], [0.0, 3.67, 21.0], [-1.59, 4.59, 22.56], [-15.89, 3.65, 25.6], [-15.88, 5.49, 27.14], [-15.87, 3.66, 28.71], [-4.73, 2.09, 48.98], [-8.0, 5.21, 48.73], [-6.45, 3.59, 47.83], [-9.14, 0.91, 47.91], [-5.2, 5.27, 47.18], [-7.79, 1.88, 46.82], [-5.0, 2.41, 46.4], [-7.67, 4.44, 46.08], [-6.23, 0.68, 45.31], [-8.91, 3.21, 45.3], [-4.78, 4.45, 44.53], [-7.53, 2.46, 44.07], [-4.62, 1.81, 43.93], [-7.32, 5.36, 43.46], [-5.9, 3.58, 42.71], [-8.55, 1.07, 42.71], [-4.49, 5.36, 41.96], [-7.19, 1.77, 41.42], [-9.59, 2.47, 41.39], [-7.0, 4.38, 40.85], [-5.59, 0.67, 40.1], [-8.23, 3.18, 40.1], [-9.47, 4.38, 39.35], [-6.88, 2.47, 38.81], [-9.27, 1.77, 38.77], [-6.68, 5.36, 38.24], [-5.27, 3.58, 37.49], [-7.92, 1.07, 37.48], [-9.15, 5.36, 36.73], [-6.56, 1.8, 36.24], [-8.94, 2.46, 36.11], [-6.4, 4.43, 35.63], [-4.94, 0.68, 34.86], [-7.57, 3.19, 34.86], [-8.78, 4.43, 34.07], [-6.19, 2.38, 33.75], [-8.69, 1.88, 33.36], [-5.95, 5.25, 32.96], [-4.68, 3.6, 32.26], [-7.32, 0.91, 32.3], [-8.46, 5.23, 31.46], [-6.46, 2.06, 31.18], [-10.03, 2.09, 48.98], [-13.3, 5.21, 48.73], [-11.75, 3.59, 47.83], [-14.44, 0.91, 47.91], [-10.5, 5.27, 47.18], [-13.09, 1.88, 46.82], [-10.3, 2.41, 46.4], [-12.97, 4.44, 46.08], [-11.53, 0.68, 45.31], [-14.2, 3.21, 45.3], [-10.08, 4.45, 44.53], [-12.82, 2.46, 44.07], [-9.92, 1.81, 43.93], [-12.61, 5.36, 43.46], [-11.2, 3.58, 42.71], [-13.85, 1.07, 42.71], [-9.79, 5.36, 41.96], [-12.49, 1.77, 41.42], [-14.88, 2.47, 41.39], [-12.29, 4.38, 40.85], [-10.88, 0.67, 40.1], [-13.53, 3.18, 40.1], [-14.76, 4.38, 39.35], [-12.17, 2.47, 38.81], [-14.57, 1.77, 38.77], [-11.97, 5.36, 38.24], [-10.56, 3.58, 37.49], [-13.21, 1.07, 37.48], [-14.45, 5.36, 36.73], [-11.85, 1.8, 36.25], [-14.24, 2.46, 36.11], [-11.69, 4.44, 35.63], [-10.23, 0.68, 34.86], [-12.86, 3.2, 34.87], [-14.07, 4.43, 34.07], [-11.49, 2.39, 33.76], [-13.99, 1.87, 33.39], [-11.24, 5.27, 32.94], [-10.0, 3.59, 32.24], [-12.64, 0.92, 32.3], [-13.77, 5.24, 31.45], [-11.86, 2.14, 31.21], [-15.33, 2.09, 48.98], [-2.71, 5.21, 48.73], [-1.16, 3.59, 47.83], [-3.84, 0.91, 47.91], [-15.8, 5.27, 47.18], [-2.5, 1.88, 46.82], [-15.59, 2.41, 46.4], [-2.38, 4.44, 46.08], [-0.94, 0.68, 45.31], [-3.61, 3.21, 45.3], [-15.37, 4.45, 44.53], [-2.23, 2.46, 44.07], [-15.21, 1.81, 43.93], [-2.02, 5.36, 43.46], [-0.61, 3.58, 42.71], [-3.26, 1.07, 42.71], [-15.08, 5.36, 41.96], [-1.9, 1.77, 41.42], [-4.29, 2.47, 41.39], [-1.7, 4.38, 40.85], [-0.29, 0.67, 40.1], [-2.94, 3.18, 40.1], [-4.17, 4.38, 39.35], [-1.58, 2.47, 38.81], [-3.97, 1.77, 38.77], [-1.38, 5.36, 38.24], [-15.86, 3.58, 37.49], [-2.62, 1.07, 37.48], [-3.85, 5.36, 36.73], [-1.26, 1.8, 36.25], [-3.65, 2.46, 36.12], [-1.11, 4.44, 35.64], [-15.52, 0.68, 34.86], [-2.27, 3.2, 34.88], [-3.48, 4.44, 34.07], [-0.9, 2.39, 33.78], [-3.39, 1.89, 33.39], [-0.66, 5.27, 32.95], [-15.3, 3.59, 32.24], [-2.02, 0.95, 32.3], [-3.17, 5.3, 31.45], [-1.18, 2.17, 31.23]], "largest_force_eV_per_A": 0.057}, "notes_on_the_results": {"warnings": ["In the slab of GdTaO₄, the elements' potentials have shifted from the bulk's by amounts that differ by 0.26 eV, and their mean places its edges.", "GdTaO₄'s bare levels, and so the dipole, are those of its partly filled plane, and may be far from a real surface's. So may the line-up, where the crystals hardly bond."]}, "run_times": ["structure search with the learned potential PET-MAD and D3 (246 atoms): 439 s on 16 vCPUs (AMD EPYC).", "r²SCAN+rVV10 potentials and edges of a bulk crystal in our DFT code (3 atoms): 9 s on 16 vCPUs (AMD EPYC).", "HSE06 band edges of a bulk crystal in our DFT code (3 atoms): 17 s on 16 vCPUs (AMD EPYC).", "r²SCAN+rVV10 potentials and edges of a bulk crystal in our DFT code (12 atoms): 5 s on 16 vCPUs (AMD EPYC).", "HSE06 band edges of a bulk crystal in our DFT code (12 atoms): 31 s on 16 vCPUs (AMD EPYC).", "r²SCAN+rVV10 relaxation of a slab in our DFT code, 3 runs (126 to 246 atoms): 892 to 8,098 s each on 16 vCPUs (AMD EPYC, Intel Xeon).", "r²SCAN+rVV10 single point of a slab in our DFT code, 2 runs (126 to 246 atoms): 223 to 3,308 s each on 16 vCPUs (Intel Xeon).", "r²SCAN+rVV10 relaxation of a slab in our DFT code (120 atoms): 92 s on 16 vCPUs (Intel Xeon).", "r²SCAN+rVV10 single point of a slab in our DFT code (120 atoms): 53 s on 16 vCPUs (AMD EPYC)."]}